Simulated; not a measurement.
{"formula": "Ca2TeO5", "space_group": "P2_1/c", "property": "orbital make-up of the electronic states", "method": {"name": "r²SCAN, with Löwdin's projections of the states", "program": "our DFT code", "known_error": "In our tests on 61 crystals, our DFT code and VASP agreed within 0.05 eV on a centre and 1 point on a share nine times in ten, but another choice of orbitals often changes a share by 10 to 60% of itself, and typically moves a centre by 0.1 eV, or by 0.3 for an early metal's d and 0.7 for a metal's p."}, "notes": ["Our DFT code projects the states on free atoms' orbitals, made orthogonal by Löwdin's method, and our own script averages over energy, so counts and shares are approximate.", "A shell's centre is the mean energy of the middle 80% of its filled states, over all its element's atoms, and its marks are the means around their 10% and 90% points. Its count includes its share of the bonds, so a formally empty shell has one too.", "What a shell has below the lowest energy that is counted, as in the 2s bands of N, O and F, is left out, so its count can be short.", "Energies are from the valence-band top, and states are counted down to −12 eV, or −17 for Te 5s. A shell may have gaps between its marks, so its centre is a mean and needn't be a level. Weight in a distant band can pull a mark far out, and the centre too.", "The shares of the highest filled and the lowest empty state are means over any states that are degenerate with them. Those within 0.3 eV can differ, since a flatter band nearby can outweigh that state.", "The rest of the states lies in shells that aren't named, such as most elements' outer s, or in no orbital, as between the atoms. At the lowest empty state it is so large that the named shells are a poor description. Most metals' empty p shells aren't projected on, so their neighbours' counts and shares take in part of that weight.", "The empty d shell of Ca is projected on for the shares, and not for the counts.", "The d shell of Ca is wide enough to take in part of the neighbours' states, so its weight in the filled states can be too high.", "These states are calculated without spin–orbit coupling, which would split Te 5p.", "The remaining notes are on the crystal's structure and ground state.", "The gap in r²SCAN is typically 20 to 30% too narrow, by our tests."], "values": {"filled_shells": {"Te 5s": {"electrons_per_atom": 0.7, "centre_eV": -9.18, "lower_mark_eV": -9.9, "upper_mark_eV": -7.0}, "Te 5p": {"electrons_per_atom": 1.2, "centre_eV": -5.09, "lower_mark_eV": -7.3, "upper_mark_eV": -3.8}, "O 2p": {"electrons_per_atom": 5.2, "centre_eV": -2.08, "lower_mark_eV": -5.2, "upper_mark_eV": -0.5}}, "shares_within_0.3_eV_of_the_valence_band_top_percent": {"O 2p": 96, "Ca 3d": 3, "the rest": 1}, "shares_within_0.3_eV_of_the_conduction_band_bottom_percent": {"O 2p": 37, "Te 5s": 25, "Ca 3d": 3, "the rest": 34}, "shares_of_the_highest_filled_state_percent": {"O 2p": 96, "Ca 3d": 3, "the rest": 1}, "shares_of_the_lowest_empty_state_percent": {"O 2p": 33, "Te 5s": 23, "Ca 3d": 2, "the rest": 42}}, "structure": {"cell": {"a": 7.441, "b": 5.367, "c": 11.075, "beta": 108.29}, "sites": [["Ca", "4e", 0.1558, 0.0603, 0.3171], ["Ca", "4e", 0.3405, 0.5048, 0.1358], ["Te", "2a", 0, 0, 0], ["Te", "2b", 0.5, 0, 0], ["O", "4e", 0.0174, 0.2382, 0.619], ["O", "4e", 0.1079, 0.7118, 0.6411], ["O", "4e", 0.2511, 0.1348, 0.9997], ["O", "4e", 0.3982, 0.6973, 0.9229], ["O", "4e", 0.4471, 0.1609, 0.8362]], "relaxed_in": "r²SCAN", "starting_structure": "a guess, made by putting other elements into another crystal's structure, and relaxing or resizing it with learned potentials"}, "ground_state": {"method": "r²SCAN", "program": "our DFT code", "energy_above_hull_meV_per_atom": 2, "magnetic_order": "none"}, "run_times": {"this_property": ["Our DFT code, r²SCAN single point with density of states, 2 runs (32 atoms, 60 k-points, 528-point k-mesh for the density of states): 75 to 92 s each on 16 vCPUs (AMD EPYC).", "Of these, the runs added for the analysis of the shells (methods run: r²SCAN) used 20 vCPU-minutes.", "Of these, the runs added for the analysis of the band edges (methods run: r²SCAN) used 25 vCPU-minutes.", "A calculation may also rest on runs that weren't added for it."]}}